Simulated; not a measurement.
{"formula": "Fr2RbTlCl6", "space_group": "Fm-3m", "property": "band gap", "method": {"name": "HSE06, without phonons or spin–orbit coupling, but for the values that name the coupling", "program": "dft", "known_error": "In our tests on 150 semiconductors to which it gave 1 to 4 eV, HSE06 missed the measured gap by 0.3 eV on average, and was up to about 1 eV too narrow in ionic ones."}, "notes": ["The change that spin–orbit coupling makes to the gap is from HSE06 made self-consistent with it.", "The remaining notes are on the crystal's structure and ground state.", "Nearly all the compounds of Fr from which the hull is built are copies of like elements' compounds, so a missing competing phase is likelier than usual."], "values": {"band_gap_eV": 3.81, "gap_type": "indirect", "valence_top_at": "L", "conduction_bottom_at": "Γ", "least_direct_gap_eV": 3.91, "least_direct_gap_at": "Γ", "band_gap_with_spin_orbit_eV": 3.78, "least_direct_gap_with_spin_orbit_eV": 3.9}, "structure": {"cell": {"a": 11.23}, "sites": [["Fr", "8c", 0.25, 0.25, 0.25], ["Rb", "4a", 0, 0, 0], ["Tl", "4b", 0.5, 0.5, 0.5], ["Cl", "24e", 0.2702, 0, 0]], "relaxed_in": "r²SCAN+rVV10", "starting_structure": "a guess, made by putting other elements into another crystal's structure, with its cell estimated from like compounds, by learned potentials and a fit to DFT's volumes"}, "ground_state": {"method": "r²SCAN+rVV10", "program": "dft", "energy_above_hull_meV_per_atom": 21, "band_gap_eV": 3.05, "band_gap_with_spin_orbit_eV": 3.02, "magnetic_order": "none"}, "run_times": {"this_property": ["HSE06 single point with band energies, 2 runs (10 atoms, 16 k-points): 7 s (bands at 1 k-point) and 16 s (bands at 2 k-points) on 16 vCPUs (Intel Xeon).", "HSE06+SOC single point with band energies (10 atoms, 16 k-points, bands at 1 k-point): 3.8 min on 32 vCPUs (Intel Xeon).", "Together these used 2.1 vCPU-hours."]}}